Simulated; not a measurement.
{"material": "Cmc2₁ Si₂N₂O(100) on Pnna SnWO₄(010)", "family": "junctions of semiconductors and insulators", "design": {"substrate": "SnWO4", "film": "Si2N2O", "fit": 1}, "method": "One abrupt interface between two stoichiometric slabs in vacuum, at 0 K, with the film strained to the substrate. Indices are on the axes of each space group's standard setting. Each crystal was relaxed beforehand in r²SCAN+rVV10 in VASP. The learned potential PET-MAD ranked its faces and endings, and with D3 chose the arrangement, and but for magnetic metals and some other magnets set the film's thinning and inner displacements and each slab's far face, which DFT holds as they are. r²SCAN+rVV10 in our DFT code (PAW, 480 eV, dipole correction) relaxed up to 6 Å on each side of the interface, and the same atoms of each slab alone, for up to three pairs of endings. The values are those of the pair with the highest work of separation less the cost of its two cuts, which is the potential's less what the bare slabs gain in DFT. That pair's bare film is then compared, by its shape, with a table, made once beforehand, of the substrates that this library's calculations relaxed for the same cut of its face. Here the most like of them lies clearly above the lowest in a cell that tiles this one, of those with no more paired anions. So the film is also started from that lowest slab, strained to fit, and relaxed and run in the same way as the search's. It ends 0.36 J/m² lower, so the work of separation, the film's bare levels and the dipole are that film's. The field that carries the film's band edges to the interface in the joined cell is still fitted with the search's own film. Band edges are those of the unstrained bulk crystals in HSE06, plus any spin–orbit shift, lined up by the atoms' potentials in each slab's middle, and followed to the interface along any field there. The spin–orbit shifts of SnWO₄ are from r²SCAN in VASP.", "check_against_measurements": {"summary": "The valence offsets were compared with published measurements on 103 pairs, whatever face was measured, and the conduction offsets on 40, many of them derived from measured gaps. They were 0.91 and 0.93 eV off (root mean square). Half of the valence offsets were within 0.38 eV, but 19 missed by over 1 eV, and the worst by 3.9 eV. Sorted afterwards, those with a face that is said to be made neutral by a partly filled plane, or with a warning of a field, did no better than predicting no change, and those with a gap of over 6 eV were about 1.2 eV off. The work and the dipole are unchecked. About a fifth of the library was added after this comparison: most of its magnets, ordered alloys and semimetals, every crystal of over 24 atoms, and those with Pr, Nd or a noble gas.", "properties": {"valence offset": {"bar": "missed, with a mean error in a change of 0.92 eV, against a bar of 0.35 and 1.76 for predicting no change", "least_change_taken_as_resolved": "0.95 eV"}, "conduction offset": {"bar": "missed, with a mean error in a change of 0.70 eV, against a bar of 0.35 and 1.42 for predicting no change", "least_change_taken_as_resolved": "0.95 eV"}}}, "warnings": ["Nothing tests how far the two crystals would react in time, or whether this interface could be grown. Other faces, endings or oxygen contents can give very different values."], "caution": "Some of these results are doubtful; see the notes after them.", "substrate": {"formula": "SnWO4", "space_group": "Pnna", "lattice_lengths_A": [5.564, 11.667, 4.98], "face": "(010)", "cells_in_the_ending": 1, "outer_planes_before_relaxing": "Sn, O₂ at 1.2 Å, O₂ at 2.4 Å, W₂ at 2.9 Å (the cut goes through a plane of Sn₂, and leaves it partly filled, with Sn)", "on_the_relaxed_bare_face": "each element's outermost atom lies at a depth of 0.0 Å for Sn, 0.8 Å for O and 2.5 Å for W", "hse06_gap_eV": 1.74, "r2scan_rvv10_gap_without_spin_orbit_coupling_eV": 1.25, "spin_orbit_coupling_included": true, "bare_ionisation_energy_eV": 5.5, "bare_electron_affinity_eV": 3.76}, "film": {"formula": "Si2N2O", "space_group": "Cmc2_1", "lattice_lengths_A": [8.874, 5.489, 4.849], "face": "(100)", "cells_in_the_ending": 1, "outer_planes_before_relaxing": "O, Si₂ at 1.6 Å, N₂ at 1.9 Å, N₂ at 2.5 Å (the cut goes through a plane of O₂, and leaves it partly filled, with O)", "on_the_relaxed_bare_face": "each element's outermost atom lies at a depth of 0.0 Å for O, 1.2 Å for Si and 1.4 Å for N", "note": "The lattice lengths are the unstrained crystal's, and the bare levels the strained film's.", "hse06_gap_eV": 6.65, "r2scan_rvv10_gap_without_spin_orbit_coupling_eV": 5.54, "spin_orbit_coupling_included": false, "bare_ionisation_energy_eV": 8.12, "bare_electron_affinity_eV": 1.47}, "fit": "1 cell of Si₂N₂O(100) on 1 of SnWO₄(010), with [001] along [001], in 27.7 Å² and 98 atoms; the film is strained by +2.7% and +1.4% in the plane and −0.8% along its normal", "values": {"valence_offset_eV": -2.78, "conduction_offset_eV": 2.13, "work_of_separation_J_per_m2": 1.08, "shortest_distance_across_A": 2.07, "interface_dipole_eV": -0.16, "alignment": "straddling (type I), with the lower conduction edge in SnWO₄ and the higher valence edge in SnWO₄"}, "standard_errors": {}, "definitions": {"valence_offset_eV": "The film's valence edge less the substrate's.", "conduction_offset_eV": "The film's conduction edge less the substrate's.", "work_of_separation_J_per_m2": "The energy to part the interface into two relaxed slabs, with the film still strained.", "shortest_distance_across_A": "The shortest distance between an atom of the substrate and one of the film.", "interface_dipole_eV": "How far joining raises the film's levels against the substrate's, from where a common vacuum level puts them."}, "search": ["the learned potential PET-MAD, with D3's dispersion, relaxed 32 placings, and has a work of separation of 1.38 J/m² for this one, against its own bare slabs", "SnWO₄ ends, before relaxing and in one cell of its face, in Sn, O₂ at 1.2 Å, O₂ at 2.4 Å, W₂ at 2.9 Å (the cut goes through a plane of Sn₂, and leaves it partly filled, with Sn)", "Si₂N₂O ends, before relaxing and in one cell of its face, in O, Si₂ at 1.6 Å, N₂ at 1.9 Å, N₂ at 2.5 Å (the cut goes through a plane of O₂, and leaves it partly filled, with O)"], "other_endings": [], "bonding": "shortest distance across 2.07 Å (O–Sn, the film's atom first); contacts within 1.17 times their covalent radii and 0.7 Å of both atoms' shortest: O–Sn 3.6 per nm² at 2.07 Å, Si–Sn 3.6 per nm² at 2.62 Å", "structure": {"cell_A": [[4.98, 0.0, 0.0], [0.0, 5.564, 0.0], [0.0, 0.0, 60.48]], "symbols": "Sn O O O O W W O O O O Sn Sn O O O O W W O O O O Sn Sn O O O O W W O O O O Sn Sn O O O O W W O O O O Sn O Si Si N N N N Si Si O O Si Si N N N N Si Si O O Si Si N N N N Si Si O O Si Si N N N N Si Si O O Si Si N N N N Si Si O", "substrate_atoms": 48, "positions_from_the_learned_potential_A": [[3.76, 3.9, 7.3], [0.46, 4.72, 8.2], [4.38, 2.09, 8.15], [2.32, 0.75, 9.28], [2.75, 3.66, 9.24], [3.7, 1.72, 9.81], [1.23, 4.56, 9.85], [4.81, 0.43, 10.39], [0.26, 3.18, 10.42], [1.99, 5.02, 11.55], [2.98, 2.25, 11.48], [3.59, 4.17, 12.71], [1.39, 1.39, 12.71], [2.98, 0.55, 13.93], [2.0, 3.33, 13.93], [4.98, 4.86, 15.07], [0.0, 2.08, 15.07], [1.24, 3.68, 15.63], [3.73, 0.89, 15.63], [2.49, 4.86, 16.19], [2.49, 2.08, 16.19], [4.49, 0.55, 17.33], [0.49, 3.33, 17.33], [3.88, 4.17, 18.55], [1.1, 1.39, 18.55], [0.49, 5.01, 19.76], [4.49, 2.23, 19.76], [2.49, 0.7, 20.91], [2.49, 3.48, 20.91], [3.73, 1.89, 21.46], [1.24, 4.67, 21.46], [0.0, 0.7, 22.02], [4.98, 3.48, 22.02], [2.0, 5.01, 23.16], [2.98, 2.23, 23.16], [3.59, 4.17, 24.38], [1.39, 1.39, 24.38], [3.01, 0.53, 25.53], [1.98, 3.32, 25.55], [0.17, 5.05, 26.74], [4.8, 2.27, 26.73], [1.3, 3.76, 27.27], [3.69, 0.96, 27.25], [2.69, 4.75, 27.76], [2.29, 1.94, 27.75], [4.4, 0.75, 28.99], [0.63, 3.49, 28.98], [0.22, 2.03, 30.22], [1.03, 4.04, 53.18], [0.85, 4.19, 51.68], [3.28, 0.2, 51.09], [4.12, 4.34, 51.07], [1.62, 0.16, 51.03], [1.6, 2.96, 50.61], [4.11, 1.59, 50.68], [3.27, 3.07, 50.26], [0.83, 1.48, 50.25], [0.95, 1.16, 48.66], [3.49, 3.31, 48.67], [0.77, 1.43, 47.08], [3.26, 3.05, 47.08], [4.06, 1.55, 46.71], [1.57, 2.93, 46.7], [1.57, 0.15, 46.22], [4.06, 4.34, 46.23], [3.26, 0.27, 45.85], [0.77, 4.21, 45.85], [0.99, 3.93, 44.26], [3.48, 0.56, 44.26], [0.77, 4.21, 42.68], [3.26, 0.27, 42.68], [4.06, 4.34, 42.31], [1.57, 0.15, 42.3], [1.57, 2.93, 41.82], [4.06, 1.55, 41.83], [3.26, 3.06, 41.45], [0.77, 1.43, 41.44], [0.99, 1.15, 39.86], [3.48, 3.34, 39.86], [0.77, 1.43, 38.28], [3.26, 3.05, 38.28], [4.06, 1.55, 37.91], [1.57, 2.93, 37.9], [1.57, 0.15, 37.42], [4.06, 4.34, 37.43], [3.26, 0.27, 37.05], [0.77, 4.21, 37.04], [1.0, 4.0, 35.44], [3.45, 0.51, 35.46], [0.86, 4.25, 33.85], [3.36, 0.28, 33.86], [4.17, 4.38, 33.41], [1.69, 0.16, 33.38], [1.7, 2.96, 33.07], [4.19, 1.61, 33.18], [3.38, 3.05, 32.59], [0.86, 1.5, 32.7], [3.58, 3.03, 31.01]], "relaxed_positions_A": [[3.76, 3.9, 7.3], [0.46, 4.72, 8.2], [4.38, 2.09, 8.15], [2.32, 0.75, 9.28], [2.75, 3.66, 9.24], [3.7, 1.72, 9.81], [1.23, 4.56, 9.85], [4.81, 0.43, 10.39], [0.26, 3.18, 10.42], [1.99, 5.02, 11.55], [2.98, 2.25, 11.48], [3.59, 4.17, 12.71], [1.39, 1.39, 12.71], [2.98, 0.55, 13.93], [2.0, 3.33, 13.93], [4.98, 4.86, 15.07], [0.0, 2.08, 15.07], [1.24, 3.68, 15.63], [3.73, 0.89, 15.63], [2.49, 4.86, 16.19], [2.49, 2.08, 16.19], [4.49, 0.55, 17.33], [0.49, 3.33, 17.33], [3.88, 4.17, 18.55], [1.1, 1.39, 18.55], [0.49, 5.01, 19.76], [4.49, 2.23, 19.76], [2.49, 0.7, 20.91], [2.49, 3.48, 20.91], [3.73, 1.89, 21.46], [1.24, 4.67, 21.46], [0.0, 0.7, 22.02], [4.98, 3.48, 22.02], [2.0, 5.01, 23.16], [2.98, 2.23, 23.16], [3.59, 4.17, 24.38], [1.39, 1.39, 24.38], [3.01, 0.55, 25.55], [1.98, 3.33, 25.58], [0.17, 5.08, 26.77], [4.78, 2.3, 26.78], [1.3, 3.78, 27.28], [3.68, 0.97, 27.27], [2.69, 4.77, 27.78], [2.27, 1.95, 27.79], [4.38, 0.74, 29.02], [0.65, 3.53, 29.03], [0.25, 2.03, 30.21], [1.05, 4.04, 53.18], [0.87, 4.19, 51.68], [3.29, 0.2, 51.09], [4.14, 4.35, 51.07], [1.64, 0.16, 51.03], [1.62, 2.96, 50.62], [4.13, 1.59, 50.68], [3.29, 3.07, 50.27], [0.85, 1.49, 50.25], [0.97, 1.16, 48.67], [3.51, 3.31, 48.67], [0.79, 1.43, 47.08], [3.28, 3.06, 47.08], [4.07, 1.56, 46.71], [1.58, 2.93, 46.7], [1.59, 0.15, 46.23], [4.08, 4.34, 46.23], [3.28, 0.27, 45.85], [0.79, 4.21, 45.85], [1.01, 3.93, 44.27], [3.5, 0.56, 44.27], [0.79, 4.21, 42.68], [3.28, 0.27, 42.68], [4.07, 4.34, 42.31], [1.58, 0.15, 42.3], [1.59, 2.93, 41.83], [4.08, 1.56, 41.83], [3.28, 3.06, 41.45], [0.79, 1.43, 41.45], [1.01, 1.15, 39.87], [3.5, 3.35, 39.87], [0.79, 1.43, 38.28], [3.28, 3.06, 38.28], [4.07, 1.56, 37.91], [1.58, 2.93, 37.9], [1.59, 0.15, 37.43], [4.08, 4.34, 37.43], [3.28, 0.27, 37.05], [0.79, 4.21, 37.05], [1.03, 3.99, 35.45], [3.48, 0.52, 35.47], [0.89, 4.25, 33.85], [3.39, 0.29, 33.87], [4.19, 4.39, 33.42], [1.71, 0.17, 33.4], [1.72, 2.97, 33.06], [4.22, 1.62, 33.19], [3.41, 3.07, 32.6], [0.88, 1.5, 32.69], [3.62, 3.03, 31.02]], "largest_force_eV_per_A": 0.015}, "notes_on_the_results": {"warnings": ["SnWO₄'s bare levels, and so the dipole, are those of its partly filled plane, and may be far from a real surface's. So may the line-up, where the crystals hardly bond.", "Alone, the slab of Si₂N₂O has states deep in its gap, as a face that isn't fully reconstructed does. Its bare levels, the dipole and the work may therefore be far from a real surface's, and so may the line-up where the crystals hardly bond.", "Alone, the slab of Si₂N₂O has rearranged, moving an atom of O by 1.6 Å. Its bare levels are that slab's, and the work is measured against it.", "The joined cell is the search's own, and wasn't started again from the lower bare film, so it may not be the lowest. A lower one would have a higher work, and could have another line-up and dipole.", "The comparison with measurements had each search's own bare slabs and joined cell, so it doesn't test a work that is found this way.", "The comparison with measurements had no search of the whole zone, and took every spin–orbit shift from r²SCAN, so it doesn't test how the edges of SnWO₄ are found here."]}, "run_times": ["structure search with the learned potential PET-MAD and D3 (98 atoms): 338 s on 16 vCPUs (AMD EPYC).", "r²SCAN+rVV10 potentials and edges of a bulk crystal in our DFT code, 2 runs (10 to 24 atoms): 9 to 12 s each on 16 vCPUs (AMD EPYC).", "HSE06 band edges of a bulk crystal in our DFT code (24 atoms): 11 s on 60 vCPUs (AMD EPYC).", "HSE06 band edges of a bulk crystal in our DFT code (10 atoms): 7 s on 16 vCPUs (AMD EPYC).", "r²SCAN+rVV10 relaxation of a slab in our DFT code, 3 runs (48 to 98 atoms): 53 to 198 s each on 16 vCPUs (AMD EPYC, Intel Xeon).", "r²SCAN+rVV10 single point of a slab in our DFT code, 3 runs (48 to 98 atoms): 36 to 107 s each on 16 vCPUs (AMD EPYC, Intel Xeon).", "r²SCAN+rVV10 relaxation of the film that starts from the table's slab in our DFT code (50 atoms): 57 s on 16 vCPUs (Intel Xeon).", "r²SCAN+rVV10 single point of the film that starts from the table's slab in our DFT code (50 atoms): 152 s on 16 vCPUs (Intel Xeon).", "HSE06 band edges of SnWO₄, at listed points and over the zone, in our DFT code (24 atoms): 21 s on 16 vCPUs (AMD EPYC).", "HSE06 band edges of Si₂N₂O, at listed points and over the zone, in our DFT code (10 atoms): 11 s on 16 vCPUs (AMD EPYC)."]}